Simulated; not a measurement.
{"material": "Fd-3m LuRh₂(110) on Pm-3m LaAlO₃(110)", "family": "metals on semiconductors and insulators", "design": {"substrate": "LaAlO3 Pm-3m", "film": "LuRh2", "fit": 1}, "method": "One abrupt interface between two stoichiometric slabs in vacuum, at 0 K, with the film strained to the substrate. Indices are on the axes of each space group's standard setting. Each crystal was relaxed beforehand in r²SCAN+rVV10 in VASP. The learned potential PET-MAD ranked its faces and endings, and with D3 chose the arrangement, and but for magnetic metals and some other magnets set the film's thinning and inner displacements and each slab's far face, which DFT holds as they are. r²SCAN+rVV10 in our DFT code (PAW, 480 eV, dipole correction) relaxed up to 6 Å on each side of the interface, and the same atoms of each slab alone, for up to three pairs of endings. The values are those of the pair with the highest work of separation less the cost of its two cuts, which is the potential's less what the bare slabs gain in DFT. Band edges are those of the unstrained bulk crystals in HSE06, plus any spin–orbit shift from r²SCAN in VASP, lined up by the atoms' potentials in each slab's middle, and followed to the interface along any field there.", "check_against_measurements": {"summary": "The barriers were compared with published measurements on 249 pairs, whatever face was measured and with a pair's two barriers related by its measured gap, and were 0.45 eV off for electrons and 0.53 for holes (root mean square), with the largest misses on wide gaps. Their differences between two substrates under one metal beat predicting none, though for electrons only narrowly without the gaps of over 5 eV, but those between two metals on one substrate didn't: they were 0.44 eV off against 0.38, though 70% of those measured at 0.2 eV or more had the right sign. The works were compared with those of 62 pairs, mostly from liquid drops on ceramics or glass and then raised by 28% (the median by which the solid metals' calculated surface energies exceed their liquids' measured surface tensions), and were 0.76 J/m² too high on average, most of all on nitrides, SiC and diamond, and their differences were worse than predicting none (1.04 against 0.54 J/m²). The dipole is unchecked. Where two metals' barriers were calculated to differ by 0.65 eV or more, the measured difference was typically a third of that, so a ranking of metals is the calculation's, and may not hold in real contacts. The 25 electron barriers that were calculated at 0.6 eV or less, with 1.5 eV or more for holes, were 0.5 eV too low on average. About a fifth of the library was added after this comparison: most of its magnets, ordered alloys and semimetals, every crystal of over 24 atoms, and those with Pr, Nd or a noble gas. Eleven electron barriers with those metals, seven of them Cr's, were then 0.77 eV off, or 0.43 without Cr on BN, which was 2.2 eV too low. Three more were stopped unfinished.", "properties": {"electron barrier": {"bar": "missed, with an error in a change of substrate of 0.63 eV, against a bar of 0.40 and 1.31 for predicting no change", "least_change_taken_as_resolved": "0.65 eV"}, "hole barrier": {"bar": "missed, with an error in a change of substrate of 0.80 eV, against a bar of 0.40 and 1.71 for predicting no change", "least_change_taken_as_resolved": "0.8 eV"}}, "failed": {"a barrier's change between two metals on one substrate": "an error of 0.44 eV, against a bar of 0.40 and 0.38 for predicting no change", "work of separation": "an error in a change of 1.04 J/m², against a bar of 0.45 and 0.54 for predicting no change"}}, "known_limit": "Against measurements of liquid metals on crystals with a gap, this method's works of separation did worse than predicting no change. They are those of ideal, clean faces, and can be many times the measured ones, above all on diamond, SiC and nitrides. Where our DFT code holds a lanthanide's 4f shell in the core, it uses pslibrary's PAW files with an added f projector. That projector was set by agreement with VASP, so a repeat in VASP isn't wholly independent.", "warnings": ["The 4f electrons of Lu are held in the core, as for a trivalent atom, by pslibrary's PAW files with an added f projector that was set by agreement with VASP.", "Nothing tests how far the two crystals would react in time, or whether this interface could be grown. Other faces, endings or oxygen contents can give very different values."], "caution": "Some of these results are doubtful; see the notes after them.", "substrate": {"formula": "LaAlO3", "space_group": "Pm-3m", "lattice_lengths_A": [3.775, 3.775, 3.775], "face": "(110)", "cells_in_the_ending": 1, "outer_planes_before_relaxing": "O, LaAlO at 1.3 Å, O₂ at 2.7 Å (the cut goes through a plane of O₂, and leaves it partly filled, with O)", "on_the_relaxed_bare_face": "each element's outermost atom lies at a depth of 0.0 Å for O, 0.9 Å for La and 1.1 Å for Al", "hse06_gap_eV": 4.87, "r2scan_rvv10_gap_without_spin_orbit_coupling_eV": 4.0, "spin_orbit_coupling_included": true, "bare_ionisation_energy_eV": 7.39, "bare_electron_affinity_eV": 2.53}, "film": {"formula": "LuRh2", "space_group": "Fd-3m", "lattice_lengths_A": [7.389, 7.389, 7.389], "face": "(110)", "cells_in_the_ending": 1, "outer_planes_before_relaxing": "Rh, Lu₂Rh₂ at 1.3 Å, Rh₂ at 2.6 Å (the cut goes through a plane of Rh₂, and leaves it partly filled, with Rh)", "on_the_relaxed_bare_face": "each element's outermost atom lies at a depth of 0.0 Å for Rh and 1.0 Å for Lu", "note": "The lattice lengths are the unstrained crystal's, and the bare levels the strained film's.", "bare_work_function_eV": 4.13}, "fit": "1 cell of LuRh₂(110) on 2 of LaAlO₃(110), with [1-10] along [1-10], in 40.3 Å² and 100 atoms; the film is strained by +2.2% and +2.2% in the plane and −1.6% along its normal", "values": {"electron_barrier_eV": 0.71, "hole_barrier_eV": 4.16, "work_of_separation_J_per_m2": 2.07, "shortest_distance_across_A": 2.14, "interface_dipole_eV": 0.89}, "standard_errors": {"work_of_separation_J_per_m2": 0.07, "electron_barrier_eV": 0.02, "hole_barrier_eV": 0.02, "interface_dipole_eV": 0.22}, "definitions": {"electron_barrier_eV": "The substrate's conduction edge less the Fermi level.", "hole_barrier_eV": "The Fermi level less the substrate's valence edge.", "work_of_separation_J_per_m2": "The energy to part the interface into two relaxed slabs, with the film still strained.", "shortest_distance_across_A": "The shortest distance between an atom of the substrate and one of the film.", "interface_dipole_eV": "How far joining raises the film's levels against the substrate's, from where a common vacuum level puts them.", "standard_errors": "Rough allowances for tied endings, a field in a slab, charge in r²SCAN's bands or a semimetal's gap on the k-mesh. They aren't statistical, and leave out the method's own error."}, "search": ["the learned potential PET-MAD, with D3's dispersion, relaxed 30 placings of 3 pairs of endings, and has a work of separation of 2.11 J/m² for this one", "LaAlO₃ ends, before relaxing and in one cell of its face, in O, LaAlO at 1.3 Å, O₂ at 2.7 Å (the cut goes through a plane of O₂, and leaves it partly filled, with O)", "LuRh₂ ends, before relaxing and in one cell of its face, in Rh, Lu₂Rh₂ at 1.3 Å, Rh₂ at 2.6 Å (the cut goes through a plane of Rh₂, and leaves it partly filled, with Rh)"], "other_endings": ["in the same DFT with LuRh₂ ending in Lu₂Rh₂, Rh₂ at 1.3 Å, Lu₂Rh₂ at 2.6 Å, which ranks 0.17 J/m² behind: electron barrier 0.75 eV, hole barrier 4.12 eV, dipole +0.46 eV and work of separation 1.94 J/m², with a bare work function of 3.74 eV for LuRh₂ and Rh–O nearest across (its joined cell's furthest atom, of Lu, moved 0.37 Å)", "in the same DFT with LuRh₂ ending in Rh₂, Lu₂Rh₂ at 1.3 Å, Rh₂ at 2.6 Å, which ranks 0.18 J/m² behind: electron barrier 1.35 eV, hole barrier 3.52 eV, dipole +0.43 eV and work of separation 1.92 J/m², with a bare work function of 4.31 eV for LuRh₂ and Rh–O nearest across (its joined cell's furthest atom, of O, moved 0.53 Å)", "another pair of endings ties with the first, in this ranking or in the potential's alone, so its values could have come first"], "bonding": "shortest distance across 2.14 Å (Rh–O, the film's atom first); contacts within 1.17 times their covalent radii and 0.7 Å of both atoms' shortest: Rh–O 5.0 per nm² at 2.14–2.22 Å, Lu–O 7.4 per nm² at 2.18–2.36 Å, Rh–Al 2.5 per nm² at 2.52 Å, Rh–La 7.4 per nm² at 2.82–3.97 Å, Lu–Al 2.5 per nm² at 3.05 Å", "structure": {"cell_A": [[0.0, 5.338, 0.0], [-7.55, 0.0, 0.0], [0.0, 0.0, 44.8]], "symbols": "O La Al O O O La Al O O O La Al O O O La Al O O O La Al O O O La Al O O O La Al O O O La Al O O O La Al O O O La Al O O O La Al O O O La Al O O O La Al O O O La Al O O Rh Lu Lu Rh Rh Rh Rh Lu Lu Rh Rh Rh Rh Lu Lu Rh Rh Rh Rh Lu Lu Rh Rh Rh Rh Lu Lu Rh Rh Rh", "substrate_atoms": 70, "positions_from_the_learned_potential_A": [[-1.89, 4.32, 6.73], [-3.77, 5.28, 7.69], [-1.89, 2.82, 7.8], [-3.77, 2.53, 7.63], [-1.89, 1.28, 8.93], [-1.89, 3.9, 9.25], [-3.78, 2.65, 10.44], [-1.89, 0.0, 10.41], [-3.77, 0.02, 10.41], [-1.89, 4.06, 11.82], [-1.89, 1.38, 11.7], [-3.77, 0.0, 13.09], [-1.89, 2.67, 13.09], [-3.77, 2.67, 13.09], [-1.89, 1.33, 14.42], [-1.89, 4.0, 14.42], [-3.77, 2.67, 15.75], [-1.89, 0.0, 15.75], [-3.77, 0.0, 15.75], [-1.89, 4.0, 17.09], [-1.89, 1.33, 17.09], [-3.77, 0.0, 18.42], [-1.89, 2.67, 18.42], [-3.77, 2.67, 18.42], [-1.83, 1.39, 19.86], [-1.86, 4.06, 19.71], [-3.79, 2.66, 21.0], [-1.92, 5.31, 21.13], [-3.77, 0.07, 21.0], [-2.07, 3.83, 22.27], [-1.96, 1.19, 22.68], [-3.79, 5.33, 23.96], [-1.91, 2.73, 23.73], [-3.77, 2.47, 24.18], [-1.9, 4.25, 24.74], [-5.66, 4.32, 6.73], [-7.55, 5.28, 7.69], [-5.66, 2.82, 7.8], [-7.55, 2.53, 7.63], [-5.66, 1.28, 8.93], [-5.66, 3.9, 9.25], [-0.0, 2.65, 10.44], [-5.66, 0.0, 10.41], [-7.55, 0.02, 10.41], [-5.66, 4.06, 11.82], [-5.66, 1.38, 11.7], [0.0, 0.0, 13.09], [-5.66, 2.67, 13.09], [0.0, 2.67, 13.09], [-5.66, 1.33, 14.42], [-5.66, 4.0, 14.42], [0.0, 2.67, 15.75], [-5.66, 0.0, 15.75], [0.0, 0.0, 15.75], [-5.66, 4.0, 17.09], [-5.66, 1.33, 17.09], [0.0, 0.0, 18.42], [-5.66, 2.67, 18.42], [0.0, 2.67, 18.42], [-5.72, 1.33, 19.78], [-5.68, 3.99, 19.8], [-0.0, 2.67, 21.04], [-5.62, 0.0, 21.13], [-0.0, 5.3, 21.23], [-5.47, 4.01, 22.47], [-5.56, 1.33, 22.5], [-0.02, 5.3, 23.78], [-5.6, 2.7, 23.72], [-0.01, 2.71, 23.55], [-5.58, 4.08, 25.13], [-6.95, 2.5, 38.07], [-4.46, 2.5, 36.91], [-6.53, 5.17, 37.04], [-1.59, 1.17, 36.81], [-1.59, 3.83, 36.82], [-3.58, 5.17, 35.87], [-7.3, 2.5, 35.61], [-0.7, 5.17, 34.4], [-2.53, 2.5, 34.41], [-5.39, 3.85, 34.42], [-5.39, 1.16, 34.42], [-7.24, 2.5, 33.1], [-3.46, 5.17, 33.22], [-4.44, 2.51, 31.86], [-6.3, 5.17, 31.86], [-1.59, 1.17, 31.86], [-1.6, 3.84, 31.86], [-3.49, 5.16, 30.56], [-7.26, 2.49, 30.6], [-0.74, 5.18, 29.34], [-2.58, 2.52, 29.26], [-5.39, 3.85, 29.3], [-5.33, 1.22, 29.3], [-7.35, 2.54, 28.12], [-3.54, 5.21, 27.88], [-4.26, 2.62, 26.51], [-6.29, 5.19, 26.91], [-1.61, 1.14, 26.82], [-1.54, 3.84, 26.77], [-7.07, 2.22, 25.64]], "relaxed_positions_A": [[-1.89, 4.32, 6.73], [-3.77, 5.28, 7.69], [-1.89, 2.82, 7.8], [-3.77, 2.53, 7.63], [-1.89, 1.28, 8.93], [-1.89, 3.9, 9.25], [-3.78, 2.65, 10.44], [-1.89, 0.0, 10.41], [-3.77, 0.02, 10.41], [-1.89, 4.06, 11.82], [-1.89, 1.38, 11.7], [-3.77, 0.0, 13.09], [-1.89, 2.67, 13.09], [-3.77, 2.67, 13.09], [-1.89, 1.33, 14.42], [-1.89, 4.0, 14.42], [-3.77, 2.67, 15.75], [-1.89, 0.0, 15.75], [-3.77, 0.0, 15.75], [-1.89, 4.0, 17.09], [-1.89, 1.33, 17.09], [-3.77, 0.0, 18.42], [-1.89, 2.67, 18.42], [-3.77, 2.67, 18.42], [-1.82, 1.41, 19.85], [-1.86, 4.08, 19.69], [-3.79, 2.65, 21.05], [-1.92, 5.32, 21.13], [-3.77, 0.08, 20.97], [-2.08, 3.84, 22.26], [-1.96, 1.22, 22.66], [-3.78, 5.34, 23.97], [-1.9, 2.76, 23.74], [-3.76, 2.5, 24.17], [-1.9, 4.28, 24.74], [-5.66, 4.32, 6.73], [-7.55, 5.28, 7.69], [-5.66, 2.82, 7.8], [-7.55, 2.53, 7.63], [-5.66, 1.28, 8.93], [-5.66, 3.9, 9.25], [-0.0, 2.65, 10.44], [-5.66, 0.0, 10.41], [-7.55, 0.02, 10.41], [-5.66, 4.06, 11.82], [-5.66, 1.38, 11.7], [0.0, 0.0, 13.09], [-5.66, 2.67, 13.09], [0.0, 2.67, 13.09], [-5.66, 1.33, 14.42], [-5.66, 4.0, 14.42], [0.0, 2.67, 15.75], [-5.66, 0.0, 15.75], [0.0, 0.0, 15.75], [-5.66, 4.0, 17.09], [-5.66, 1.33, 17.09], [0.0, 0.0, 18.42], [-5.66, 2.67, 18.42], [0.0, 2.67, 18.42], [-5.73, 1.32, 19.76], [-5.68, 3.99, 19.78], [0.0, 2.67, 21.07], [-5.63, 0.01, 21.13], [0.0, 5.3, 21.21], [-5.46, 4.03, 22.46], [-5.57, 1.37, 22.47], [-0.01, 5.33, 23.81], [-5.62, 2.73, 23.73], [0.0, 2.75, 23.55], [-5.58, 4.08, 25.14], [-7.0, 2.43, 38.05], [-4.51, 2.43, 36.88], [-6.58, 5.09, 37.01], [-1.65, 1.09, 36.79], [-1.65, 3.75, 36.79], [-3.64, 5.09, 35.84], [-7.35, 2.43, 35.58], [-0.76, 5.1, 34.37], [-2.59, 2.42, 34.38], [-5.44, 3.77, 34.39], [-5.44, 1.08, 34.39], [-7.29, 2.43, 33.07], [-3.51, 5.1, 33.19], [-4.5, 2.43, 31.83], [-6.35, 5.1, 31.83], [-1.65, 1.09, 31.83], [-1.65, 3.76, 31.83], [-3.53, 5.08, 30.56], [-7.34, 2.4, 30.56], [-0.79, 5.11, 29.32], [-2.62, 2.45, 29.24], [-5.43, 3.75, 29.32], [-5.39, 1.12, 29.31], [-7.33, 2.46, 28.1], [-3.58, 5.13, 27.93], [-4.28, 2.63, 26.47], [-6.28, 5.14, 26.91], [-1.69, 1.12, 26.88], [-1.51, 3.8, 26.79], [-7.16, 2.11, 25.63]], "largest_force_eV_per_A": 0.048}, "notes_on_the_results": {"warnings": ["LaAlO₃'s bare levels, and so the dipole, are those of its partly filled plane, and may be far from a real surface's. So may the line-up, where the crystals hardly bond."]}, "run_times": ["structure search with the learned potential PET-MAD and D3 (100 atoms): 247 s on 16 vCPUs (AMD EPYC).", "r²SCAN+rVV10 potentials and edges of a bulk crystal in our DFT code (5 atoms): 4 s on 16 vCPUs (AMD EPYC).", "HSE06 band edges of a bulk crystal in our DFT code (5 atoms): 5 s on 16 vCPUs (AMD EPYC).", "r²SCAN+rVV10 relaxation of a slab in our DFT code, 6 runs (30 to 100 atoms): 85 to 2,999 s each on 16 vCPUs (Intel Xeon).", "r²SCAN+rVV10 single point of a slab in our DFT code, 6 runs (30 to 100 atoms): 65 to 1,356 s each on 16 vCPUs (AMD EPYC, Intel Xeon).", "r²SCAN+rVV10 relaxation of a slab in our DFT code (70 atoms): 53 s on 16 vCPUs (Intel Xeon).", "r²SCAN+rVV10 single point of a slab in our DFT code (70 atoms): 46 s on 16 vCPUs (Intel Xeon)."]}